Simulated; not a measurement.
{"series": "The ideal strength of L1₂ Al3Sc in shear on (1 1 1) along [1 1 -2], by pressure", "what_changes": "the hydrostatic pressure", "about": "These values are gathered from the members' own records, and the series may have further members that aren't given here. A pair of members is compared in the methods that have both. The methods disagree on it if two put it in opposite orders, each by more than any stated margin, and it's otherwise too close to tell if one is within that margin. Signs are counted likewise. A percentage is null where the mean size is within the margin. Agreement between methods doesn't show that they're right.", "quantities": [{"quantity": "the peak stress, in GPa", "methods_and_checks": [{"for": ["-2 GPa", "4 GPa", "8 GPa"], "about": "The ideal strength is the first peak of the true stress against the engineering strain, along a path that keeps the cell's periodicity and the symmetry that the load leaves. It is an upper bound for a crystal with no defects, and real ones usually fail far below it. Each functional followed its own path in VASP 6.6.1 (a patched build). Values of this sort haven't been checked against measurements."}, {"for": ["0 GPa"], "about": "The ideal strength is the first peak of the true stress against the engineering strain, along a path that keeps the cell's periodicity and the symmetry that the load leaves. It is an upper bound for a crystal with no defects, and real ones usually fail far below it. Each functional followed its own path in VASP 6.6.1 (a patched build). On the cases calculated so far, the main method missed its check against published measurements, most of them taken from abstracts or at second hand: a crystal's lowest limit in shear differed from the stress at an indenter's first pop-in by 38% (1.9 GPa) at the median of 22 crystals, and was the higher in 12, and the order was right in 83% of the pairs whose measurements differ by over 30%."}], "members": [{"member": "-2 GPa", "r2SCAN": 6.76, "PBEsol": 6.2, "RPBE": 5.41}, {"member": "0 GPa", "r2SCAN": 7.26, "PBEsol": 6.72, "RPBE": 5.93}, {"member": "4 GPa", "r2SCAN": 8.21, "PBEsol": 7.68, "RPBE": 6.9}, {"member": "8 GPa", "r2SCAN": 9.07, "PBEsol": 8.48, "RPBE": 7.8}], "agreement": {"margin": 0.2, "all methods": {"on_each_member's_sign": {"agree": 4, "disagree": 0}, "on_each_pair's_order": {"agree": 6, "disagree": 0}}, "PBEsol against r2SCAN": {"on_each_member's_sign": {"agree": 4, "disagree": 0}, "on_each_pair's_order": {"agree": 6, "disagree": 0}, "mean_difference": -0.555, "mean_absolute_difference_as_percent_of_the_mean_size": 7.1, "mean_absolute_difference_in_changes_between_members_as_percent_of_their_mean_size": 2.5}, "RPBE against r2SCAN": {"on_each_member's_sign": {"agree": 4, "disagree": 0}, "on_each_pair's_order": {"agree": 6, "disagree": 0}, "mean_difference": -1.32, "mean_absolute_difference_as_percent_of_the_mean_size": 16.8, "mean_absolute_difference_in_changes_between_members_as_percent_of_their_mean_size": 3.3}}}, {"quantity": "the strain at the peak, in per cent", "methods_and_checks": [{"for": ["-2 GPa", "4 GPa", "8 GPa"], "about": "The ideal strength is the first peak of the true stress against the engineering strain, along a path that keeps the cell's periodicity and the symmetry that the load leaves. It is an upper bound for a crystal with no defects, and real ones usually fail far below it. Each functional followed its own path in VASP 6.6.1 (a patched build). Values of this sort haven't been checked against measurements."}, {"for": ["0 GPa"], "about": "The ideal strength is the first peak of the true stress against the engineering strain, along a path that keeps the cell's periodicity and the symmetry that the load leaves. It is an upper bound for a crystal with no defects, and real ones usually fail far below it. Each functional followed its own path in VASP 6.6.1 (a patched build). On the cases calculated so far, the main method missed its check against published measurements, most of them taken from abstracts or at second hand: a crystal's lowest limit in shear differed from the stress at an indenter's first pop-in by 38% (1.9 GPa) at the median of 22 crystals, and was the higher in 12, and the order was right in 83% of the pairs whose measurements differ by over 30%."}], "members": [{"member": "-2 GPa", "r2SCAN": 21.0, "PBEsol": 21.0, "RPBE": 21.0}, {"member": "0 GPa", "r2SCAN": 21.0, "PBEsol": 19.9, "RPBE": 21.0}, {"member": "4 GPa", "r2SCAN": 19.8, "PBEsol": 19.6, "RPBE": 19.9}, {"member": "8 GPa", "r2SCAN": 19.5, "PBEsol": 17.5, "RPBE": 19.6}], "agreement": {"margin": 2.0, "all methods": {"on_each_member's_sign": {"agree": 4, "disagree": 0}, "on_each_pair's_order": {"agree": 0, "disagree": 0, "too_close_to_tell": 6}}, "PBEsol against r2SCAN": {"on_each_member's_sign": {"agree": 4, "disagree": 0}, "on_each_pair's_order": {"agree": 0, "disagree": 0, "too_close_to_tell": 6}, "mean_difference": -0.825, "mean_absolute_difference_as_percent_of_the_mean_size": 4.1, "mean_absolute_difference_in_changes_between_members_as_percent_of_their_mean_size": null}, "RPBE against r2SCAN": {"on_each_member's_sign": {"agree": 4, "disagree": 0}, "on_each_pair's_order": {"agree": 0, "disagree": 0, "too_close_to_tell": 6}, "mean_difference": 0.05, "mean_absolute_difference_as_percent_of_the_mean_size": 0.2, "mean_absolute_difference_in_changes_between_members_as_percent_of_their_mean_size": null}}}]}